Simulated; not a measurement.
{"material": "Fm-3m YSe(100) on I-43m Li₃NbO₄(100)", "family": "metals on semiconductors and insulators", "design": {"substrate": "Li3NbO4", "film": "YSe", "fit": 1}, "method": "One abrupt interface between two stoichiometric slabs in vacuum, at 0 K, with the film strained to the substrate. Indices are on the axes of each space group's standard setting. Each crystal was relaxed beforehand in r²SCAN+rVV10 in VASP. The learned potential PET-MAD ranked its faces and endings, and with D3 chose the arrangement, and but for magnetic metals and some other magnets set the film's thinning and inner displacements and each slab's far face, which DFT holds as they are. r²SCAN+rVV10 in our DFT code (PAW, 480 eV, dipole correction) relaxed up to 6 Å on each side of the interface, and the same atoms of each slab alone, for up to three pairs of endings. The values are those of the pair with the highest work of separation less the cost of its two cuts, which is the potential's less what the bare slabs gain in DFT. Band edges are those of the unstrained bulk crystals in HSE06, plus any spin–orbit shift from r²SCAN in VASP, lined up by the atoms' potentials in each slab's middle, and followed to the interface along any field there.", "check_against_measurements": {"summary": "The barriers were compared with published measurements on 249 pairs, whatever face was measured and with a pair's two barriers related by its measured gap, and were 0.45 eV off for electrons and 0.53 for holes (root mean square), with the largest misses on wide gaps. Their differences between two substrates under one metal beat predicting none, though for electrons only narrowly without the gaps of over 5 eV, but those between two metals on one substrate didn't: they were 0.44 eV off against 0.38, though 70% of those measured at 0.2 eV or more had the right sign. The works were compared with those of 62 pairs, mostly from liquid drops on ceramics or glass and then raised by 28% (the median by which the solid metals' calculated surface energies exceed their liquids' measured surface tensions), and were 0.76 J/m² too high on average, most of all on nitrides, SiC and diamond, and their differences were worse than predicting none (1.04 against 0.54 J/m²). The dipole is unchecked. Where two metals' barriers were calculated to differ by 0.65 eV or more, the measured difference was typically a third of that, so a ranking of metals is the calculation's, and may not hold in real contacts. The 25 electron barriers that were calculated at 0.6 eV or less, with 1.5 eV or more for holes, were 0.5 eV too low on average. About a fifth of the library was added after this comparison: most of its magnets, ordered alloys and semimetals, every crystal of over 24 atoms, and those with Pr, Nd or a noble gas. Eleven electron barriers with those metals, seven of them Cr's, were then 0.77 eV off, or 0.43 without Cr on BN, which was 2.2 eV too low. Three more were stopped unfinished.", "properties": {"electron barrier": {"bar": "missed, with an error in a change of substrate of 0.63 eV, against a bar of 0.40 and 1.31 for predicting no change", "least_change_taken_as_resolved": "0.65 eV"}, "hole barrier": {"bar": "missed, with an error in a change of substrate of 0.80 eV, against a bar of 0.40 and 1.71 for predicting no change", "least_change_taken_as_resolved": "0.8 eV"}}, "failed": {"a barrier's change between two metals on one substrate": "an error of 0.44 eV, against a bar of 0.40 and 0.38 for predicting no change", "work of separation": "an error in a change of 1.04 J/m², against a bar of 0.45 and 0.54 for predicting no change"}}, "known_limit": "Against measurements of liquid metals on crystals with a gap, this method's works of separation did worse than predicting no change. They are those of ideal, clean faces, and can be many times the measured ones, above all on diamond, SiC and nitrides.", "warnings": ["Only those faces of Li₃NbO₄ that have small cells were tried, so it may have one of lower energy.", "Nothing tests how far the two crystals would react in time, or whether this interface could be grown. Other faces, endings or oxygen contents can give very different values."], "caution": "Some of these results are doubtful; see the notes after them.", "substrate": {"formula": "Li3NbO4", "space_group": "I-43m", "lattice_lengths_A": [8.359, 8.359, 8.359], "face": "(100)", "cells_in_the_ending": 1, "outer_planes_before_relaxing": "Li₆Nb₂O₈, Li₆Nb₂O₈ at 2.3 Å", "on_the_relaxed_bare_face": "each element's outermost atom lies at a depth of 0.0 Å for O, 0.1 Å for Li and 0.4 Å for Nb", "hse06_gap_eV": 5.48, "r2scan_rvv10_gap_without_spin_orbit_coupling_eV": 4.44, "spin_orbit_coupling_included": true, "bare_ionisation_energy_eV": 7.31, "bare_electron_affinity_eV": 1.83}, "film": {"formula": "YSe", "space_group": "Fm-3m", "lattice_lengths_A": [5.742, 5.742, 5.742], "face": "(100)", "cells_in_the_ending": 1, "outer_planes_before_relaxing": "YSe, YSe at 2.9 Å", "on_the_relaxed_bare_face": "each element's outermost atom lies at a depth of 0.0 Å for Se and 0.4 Å for Y", "note": "The lattice lengths are the unstrained crystal's, and the bare levels the strained film's.", "bare_work_function_eV": 2.57}, "fit": "4 cells of YSe(100) on 1 of Li₃NbO₄(100), with [01-1] along [001], in 69.9 Å² and 200 atoms; the film is strained by +2.9% and +2.9% in the plane and −0.6% along its normal", "values": {"electron_barrier_eV": 0.33, "hole_barrier_eV": 5.15, "work_of_separation_J_per_m2": 0.77, "shortest_distance_across_A": 2.36, "interface_dipole_eV": 0.41}, "standard_errors": {"electron_barrier_eV": 0.2, "hole_barrier_eV": 0.2, "interface_dipole_eV": 0.2}, "definitions": {"electron_barrier_eV": "The substrate's conduction edge less the Fermi level.", "hole_barrier_eV": "The Fermi level less the substrate's valence edge.", "work_of_separation_J_per_m2": "The energy to part the interface into two relaxed slabs, with the film still strained.", "shortest_distance_across_A": "The shortest distance between an atom of the substrate and one of the film.", "interface_dipole_eV": "How far joining raises the film's levels against the substrate's, from where a common vacuum level puts them.", "standard_errors": "Rough allowances for tied endings, a field in a slab, charge in r²SCAN's bands or a semimetal's gap on the k-mesh. They aren't statistical, and leave out the method's own error."}, "search": ["the learned potential PET-MAD, with D3's dispersion, relaxed 32 placings, and has a work of separation of 0.90 J/m² for this one", "Li₃NbO₄ ends, before relaxing and in one cell of its face, in Li₆Nb₂O₈, Li₆Nb₂O₈ at 2.3 Å", "YSe ends, before relaxing and in one cell of its face, in YSe, YSe at 2.9 Å"], "other_endings": [], "bonding": "shortest distance across 2.36 Å (Y–O, the film's atom first); contacts within 1.17 times their covalent radii and 0.7 Å of both atoms' shortest: Y–O 5.7 per nm² at 2.36–2.93 Å, Y–Li 5.7 per nm² at 3.55–3.59 Å", "structure": {"cell_A": [[8.359, 0.0, 0.0], [0.0, 8.359, 0.0], [0.0, 0.0, 48.0]], "symbols": "Li Li O O Li Li Li Li O O O O O O Nb Nb Nb Nb O O O O O O Li Li Li Li O O Li Li Li Li O O Li Li Li Li O O O O O O Nb Nb Nb Nb O O O O O O Li Li Li Li O O Li Li Li Li O O Li Li Li Li O O O O O O Nb Nb Nb Nb O O O O O O Li Li Li Li O O Li Li Li Li O O Li Li Li Li O O O O O O Nb Nb Nb Nb O O O O O O Li Li Li Li O O Li Li Li Li O O Li Li Li Li O O O O O O Nb Nb Nb Nb O O O O O O Li Li Li Li O O Li Li Y Se Y Se Y Se Y Se Y Se Y Se Y Se Y Se Y Se Y Se Y Se Y Se Y Se Y Se Y Se Y Se Y Se Y Se Y Se Y Se", "substrate_atoms": 160, "positions_from_the_learned_potential_A": [[7.3, 1.06, 7.4], [1.06, 7.3, 7.4], [3.27, 3.27, 7.29], [5.09, 5.08, 7.28], [7.44, 5.17, 7.37], [0.92, 3.19, 7.38], [5.17, 7.45, 7.37], [3.19, 0.91, 7.38], [1.2, 5.18, 7.35], [7.16, 3.18, 7.34], [5.18, 1.19, 7.34], [3.18, 7.16, 7.34], [7.32, 7.32, 7.53], [1.04, 1.03, 7.53], [5.29, 3.07, 7.62], [3.07, 5.29, 7.62], [1.19, 1.18, 9.37], [7.18, 7.17, 9.37], [3.14, 5.23, 9.47], [5.23, 3.13, 9.47], [3.05, 1.03, 9.53], [5.31, 7.33, 9.53], [7.32, 5.31, 9.53], [1.03, 3.05, 9.53], [5.06, 1.0, 9.55], [3.3, 7.36, 9.55], [7.36, 3.29, 9.55], [1.0, 5.06, 9.55], [7.41, 0.95, 9.6], [0.95, 7.4, 9.6], [3.16, 3.16, 9.72], [5.2, 5.2, 9.72], [3.16, 5.2, 11.48], [5.2, 3.16, 11.48], [7.41, 7.41, 11.52], [0.95, 0.95, 11.52], [3.29, 1.0, 11.57], [5.07, 7.36, 11.57], [1.0, 3.28, 11.57], [7.36, 5.07, 11.57], [5.32, 1.03, 11.59], [3.04, 7.33, 11.6], [1.03, 5.32, 11.6], [7.33, 3.04, 11.59], [3.15, 3.15, 11.7], [5.21, 5.21, 11.7], [1.18, 7.18, 11.74], [7.18, 1.18, 11.74], [5.36, 5.36, 13.56], [3.0, 3.0, 13.56], [7.33, 1.03, 13.6], [1.03, 7.33, 13.6], [7.22, 5.21, 13.71], [1.14, 3.15, 13.71], [3.15, 1.14, 13.71], [5.21, 7.22, 13.71], [0.89, 5.19, 13.73], [7.47, 3.17, 13.73], [3.17, 7.47, 13.73], [5.19, 0.89, 13.73], [3.23, 5.13, 13.79], [5.13, 3.23, 13.79], [7.35, 7.35, 13.85], [1.01, 1.01, 13.85], [7.35, 1.01, 15.62], [1.01, 7.35, 15.62], [3.23, 3.23, 15.69], [5.13, 5.13, 15.69], [7.47, 5.19, 15.75], [0.89, 3.17, 15.75], [5.19, 7.47, 15.75], [3.17, 0.89, 15.75], [1.14, 5.21, 15.77], [7.22, 3.15, 15.77], [5.21, 1.14, 15.77], [3.15, 7.22, 15.77], [7.33, 7.33, 15.88], [1.03, 1.03, 15.88], [5.36, 3.0, 15.92], [3.0, 5.36, 15.92], [1.18, 1.18, 17.74], [7.18, 7.18, 17.74], [3.15, 5.21, 17.78], [5.21, 3.15, 17.78], [3.04, 1.03, 17.89], [5.32, 7.33, 17.89], [7.33, 5.32, 17.89], [1.03, 3.04, 17.89], [5.07, 1.01, 17.91], [3.29, 7.35, 17.91], [7.35, 3.29, 17.91], [1.01, 5.07, 17.91], [7.41, 0.95, 17.97], [0.95, 7.41, 17.97], [3.17, 3.17, 18.03], [5.19, 5.19, 18.03], [3.17, 5.19, 19.8], [5.19, 3.17, 19.8], [7.41, 7.41, 19.87], [0.95, 0.95, 19.87], [3.29, 1.01, 19.93], [5.07, 7.35, 19.93], [1.01, 3.29, 19.93], [7.35, 5.07, 19.93], [5.32, 1.03, 19.95], [3.04, 7.33, 19.95], [1.03, 5.32, 19.95], [7.33, 3.04, 19.95], [3.15, 3.15, 20.06], [5.21, 5.21, 20.06], [1.18, 7.18, 20.1], [7.18, 1.18, 20.1], [5.35, 5.36, 21.9], [3.0, 3.0, 21.9], [7.34, 1.02, 21.98], [1.04, 7.31, 21.99], [7.22, 5.21, 22.06], [1.14, 3.15, 22.08], [3.15, 1.13, 22.06], [5.2, 7.22, 22.08], [0.93, 5.21, 22.04], [7.51, 3.17, 22.02], [3.16, 7.43, 22.04], [5.18, 0.85, 22.02], [3.23, 5.13, 22.21], [5.12, 3.24, 22.15], [7.37, 7.33, 22.07], [1.03, 0.99, 22.08], [7.35, 0.98, 23.83], [1.03, 7.33, 24.01], [3.23, 3.2, 24.12], [5.16, 5.13, 24.12], [7.52, 5.19, 23.93], [0.92, 3.13, 24.11], [5.23, 7.44, 24.11], [3.18, 0.84, 23.93], [1.14, 5.2, 24.2], [7.26, 3.14, 24.14], [5.22, 1.1, 24.14], [3.16, 7.22, 24.2], [7.33, 7.25, 24.28], [1.11, 1.03, 24.27], [5.39, 2.98, 24.21], [3.01, 5.35, 24.3], [1.13, 1.11, 26.13], [7.25, 7.23, 26.13], [3.15, 5.2, 26.25], [5.24, 3.12, 26.07], [2.95, 1.03, 26.81], [5.38, 7.44, 26.14], [7.33, 5.41, 26.81], [0.92, 2.97, 26.14], [5.05, 1.04, 26.19], [3.32, 7.33, 26.23], [7.33, 3.31, 26.19], [1.03, 5.08, 26.24], [7.54, 0.81, 26.86], [0.92, 7.44, 26.14], [3.21, 3.17, 26.19], [5.2, 5.15, 26.19], [7.37, 5.18, 40.37], [1.11, 3.09, 40.72], [1.11, 3.09, 37.78], [7.38, 5.18, 37.66], [7.38, 5.18, 34.88], [1.11, 3.09, 34.88], [1.1, 3.09, 32.03], [7.37, 5.18, 32.01], [7.33, 5.2, 29.2], [1.07, 3.11, 29.16], [3.19, 5.18, 40.37], [5.29, 3.09, 40.72], [5.29, 3.09, 37.78], [3.2, 5.18, 37.66], [3.2, 5.18, 34.88], [5.29, 3.09, 34.88], [5.28, 3.09, 32.01], [3.19, 5.17, 32.03], [3.21, 5.14, 29.27], [5.3, 3.06, 29.12], [7.37, 1.0, 40.37], [1.11, 7.27, 40.72], [1.11, 7.27, 37.78], [7.38, 1.0, 37.66], [7.38, 1.0, 34.88], [1.11, 7.27, 34.88], [1.11, 7.26, 32.04], [7.37, 0.99, 32.03], [7.4, 0.97, 29.24], [1.13, 7.23, 29.21], [3.19, 1.0, 40.37], [5.29, 7.27, 40.72], [5.29, 7.27, 37.78], [3.2, 1.0, 37.66], [3.2, 1.0, 34.88], [5.29, 7.27, 34.88], [5.28, 7.26, 32.03], [3.19, 1.0, 32.01], [3.15, 1.03, 29.2], [5.25, 7.29, 29.16]], "relaxed_positions_A": [[7.3, 1.06, 7.4], [1.06, 7.3, 7.4], [3.27, 3.27, 7.29], [5.09, 5.08, 7.28], [7.44, 5.17, 7.37], [0.92, 3.19, 7.38], [5.17, 7.45, 7.37], [3.19, 0.91, 7.38], [1.2, 5.18, 7.35], [7.16, 3.18, 7.34], [5.18, 1.19, 7.34], [3.18, 7.16, 7.34], [7.32, 7.32, 7.53], [1.04, 1.03, 7.53], [5.29, 3.07, 7.62], [3.07, 5.29, 7.62], [1.19, 1.18, 9.37], [7.18, 7.17, 9.37], [3.14, 5.23, 9.47], [5.23, 3.13, 9.47], [3.05, 1.03, 9.53], [5.31, 7.33, 9.53], [7.32, 5.31, 9.53], [1.03, 3.05, 9.53], [5.06, 1.0, 9.55], [3.3, 7.36, 9.55], [7.36, 3.29, 9.55], [1.0, 5.06, 9.55], [7.41, 0.95, 9.6], [0.95, 7.4, 9.6], [3.16, 3.16, 9.72], [5.2, 5.2, 9.72], [3.16, 5.2, 11.48], [5.2, 3.16, 11.48], [7.41, 7.41, 11.52], [0.95, 0.95, 11.52], [3.29, 1.0, 11.57], [5.07, 7.36, 11.57], [1.0, 3.28, 11.57], [7.36, 5.07, 11.57], [5.32, 1.03, 11.59], [3.04, 7.33, 11.6], [1.03, 5.32, 11.6], [7.33, 3.04, 11.59], [3.15, 3.15, 11.7], [5.21, 5.21, 11.7], [1.18, 7.18, 11.74], [7.18, 1.18, 11.74], [5.36, 5.36, 13.56], [3.0, 3.0, 13.56], [7.33, 1.03, 13.6], [1.03, 7.33, 13.6], [7.22, 5.21, 13.71], [1.14, 3.15, 13.71], [3.15, 1.14, 13.71], [5.21, 7.22, 13.71], [0.89, 5.19, 13.73], [7.47, 3.17, 13.73], [3.17, 7.47, 13.73], [5.19, 0.89, 13.73], [3.23, 5.13, 13.79], [5.13, 3.23, 13.79], [7.35, 7.35, 13.85], [1.01, 1.01, 13.85], [7.35, 1.01, 15.62], [1.01, 7.35, 15.62], [3.23, 3.23, 15.69], [5.13, 5.13, 15.69], [7.47, 5.19, 15.75], [0.89, 3.17, 15.75], [5.19, 7.47, 15.75], [3.17, 0.89, 15.75], [1.14, 5.21, 15.77], [7.22, 3.15, 15.77], [5.21, 1.14, 15.77], [3.15, 7.22, 15.77], [7.33, 7.33, 15.88], [1.03, 1.03, 15.88], [5.36, 3.0, 15.92], [3.0, 5.36, 15.92], [1.18, 1.18, 17.74], [7.18, 7.18, 17.74], [3.15, 5.21, 17.78], [5.21, 3.15, 17.78], [3.04, 1.03, 17.89], [5.32, 7.33, 17.89], [7.33, 5.32, 17.89], [1.03, 3.04, 17.89], [5.07, 1.01, 17.91], [3.29, 7.35, 17.91], [7.35, 3.29, 17.91], [1.01, 5.07, 17.91], [7.41, 0.95, 17.97], [0.95, 7.41, 17.97], [3.17, 3.17, 18.03], [5.19, 5.19, 18.03], [3.17, 5.19, 19.8], [5.19, 3.17, 19.8], [7.41, 7.41, 19.87], [0.95, 0.95, 19.87], [3.29, 1.01, 19.93], [5.07, 7.35, 19.93], [1.01, 3.29, 19.93], [7.35, 5.07, 19.93], [5.32, 1.03, 19.95], [3.04, 7.33, 19.95], [1.03, 5.32, 19.95], [7.33, 3.04, 19.95], [3.15, 3.15, 20.06], [5.21, 5.21, 20.06], [1.18, 7.18, 20.1], [7.18, 1.18, 20.1], [5.35, 5.36, 21.92], [3.0, 3.01, 21.92], [7.34, 1.02, 21.96], [1.04, 7.32, 21.96], [7.22, 5.22, 22.06], [1.14, 3.16, 22.07], [3.14, 1.14, 22.06], [5.2, 7.22, 22.07], [0.94, 5.2, 22.1], [7.51, 3.19, 22.08], [3.16, 7.42, 22.1], [5.17, 0.85, 22.08], [3.22, 5.14, 22.19], [5.12, 3.24, 22.12], [7.37, 7.32, 22.21], [1.04, 0.99, 22.21], [7.38, 0.98, 23.87], [1.01, 7.35, 24.12], [3.24, 3.21, 24.08], [5.15, 5.12, 24.08], [7.52, 5.19, 24.0], [0.91, 3.11, 24.16], [5.25, 7.45, 24.16], [3.17, 0.84, 24.0], [1.16, 5.19, 24.18], [7.25, 3.14, 24.1], [5.22, 1.11, 24.1], [3.17, 7.2, 24.18], [7.34, 7.27, 24.27], [1.09, 1.02, 24.27], [5.38, 2.97, 24.24], [3.02, 5.34, 24.35], [1.12, 1.12, 26.16], [7.24, 7.24, 26.16], [3.15, 5.21, 26.27], [5.24, 3.12, 26.07], [2.97, 1.06, 26.75], [5.36, 7.42, 26.12], [7.3, 5.39, 26.75], [0.94, 3.0, 26.12], [5.11, 1.04, 26.34], [3.32, 7.35, 26.31], [7.32, 3.25, 26.34], [1.01, 5.04, 26.31], [7.48, 0.88, 26.75], [0.92, 7.44, 26.13], [3.19, 3.13, 26.33], [5.23, 5.17, 26.33], [7.34, 5.2, 40.32], [1.07, 3.11, 40.67], [1.07, 3.11, 37.73], [7.34, 5.2, 37.61], [7.34, 5.2, 34.82], [1.07, 3.12, 34.82], [1.08, 3.1, 31.97], [7.34, 5.19, 31.98], [7.36, 5.33, 29.13], [1.04, 3.17, 29.12], [3.16, 5.2, 40.32], [5.25, 3.11, 40.67], [5.25, 3.11, 37.73], [3.16, 5.2, 37.61], [3.16, 5.2, 34.82], [5.25, 3.12, 34.82], [5.23, 3.13, 31.99], [3.15, 5.21, 31.99], [3.13, 5.22, 29.2], [5.26, 3.1, 29.11], [7.34, 1.02, 40.32], [1.07, 7.29, 40.67], [1.07, 7.29, 37.73], [7.34, 1.02, 37.61], [7.34, 1.03, 34.82], [1.07, 7.29, 34.82], [1.06, 7.3, 31.93], [7.32, 1.04, 31.98], [7.47, 0.89, 29.12], [1.13, 7.23, 29.1], [3.16, 1.02, 40.32], [5.25, 7.29, 40.67], [5.25, 7.29, 37.73], [3.16, 1.02, 37.61], [3.16, 1.03, 34.82], [5.25, 7.29, 34.82], [5.26, 7.28, 31.97], [3.17, 1.02, 31.98], [3.03, 1.0, 29.13], [5.19, 7.32, 29.12]], "largest_force_eV_per_A": 0.04}, "notes_on_the_results": {"warnings": ["The Fermi level has reached r²SCAN's own conduction band, whose carriers hold it back, so the barriers are less sure. The edges are read just behind the relaxed atoms."]}, "run_times": ["structure search with the learned potential PET-MAD and D3 (200 atoms): 256 s on 16 vCPUs (Intel Xeon).", "r²SCAN+rVV10 potentials and edges of a bulk crystal in our DFT code (32 atoms): 9 s on 16 vCPUs (AMD EPYC).", "HSE06 band edges of a bulk crystal in our DFT code (32 atoms): 17 s on 60 vCPUs (AMD EPYC).", "r²SCAN+rVV10 relaxation of a slab in our DFT code, 3 runs (40 to 200 atoms): 48 to 920 s each on 16 vCPUs (Intel Xeon).", "r²SCAN+rVV10 single point of a slab in our DFT code, 3 runs (40 to 200 atoms): 29 to 468 s each on 16 vCPUs (AMD EPYC, Intel Xeon)."]}